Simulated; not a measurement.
{"series": "Wet etching of SiF₃–NHSiH₃ by HF", "what_changes": "the number of explicit waters", "about": "These values are gathered from the members' own records, and the series may have further members that aren't given here. A pair of members is compared in the methods that have both. The methods disagree on it if two put it in opposite orders, each by more than any stated margin, and it's otherwise too close to tell if one is within that margin. Signs are counted likewise. A percentage is null where the mean size is within the margin. Agreement between methods doesn't show that they're right.", "quantities": [{"quantity": "the free-energy barrier at 25 °C, in kJ/mol, as the largest rise from the separate reactants, their complex or an intermediate", "methods_and_checks": ["Each cluster is a free molecule, whose name gives the bond that breaks after a dash, or as atoms 1 and 2 of its SMILES, and one step's rate isn't a film's etch rate. The functionals' values are def2-TZVPD single points by PySCF 2.15.1, in SMD water unless another continuum is named, on B3LYP-D4's structures, which a learned potential proposed, and with B3LYP-D4's vibrations. Any CCSD(T) is Psi4 1.11's DLPNO, with MP2's correction to the basis limit and ωB97M-V's solvation. The separate reactants are the cluster alone, and the etchant with its waters, each at 1 mol/L but for water, which is pure. Every method's barrier is along the path whose top is the lowest found by ωB97M-V, though it may start from a minimum beside that path, and every method's highest free energy is on that same path, which needn't be the lowest by the other methods. These calculations missed their check against measurements. ωB97M-V's barriers are 13 kJ/mol (17%) off on average for molecules in water, and order 49 of 53 clearly different pairs rightly, but its differences are about as far off as the measured ones are large. Against films' etch rates it's 27 kJ/mol (30%) off for Si, Ge and their compounds, and 44 (54%) too low for metals' oxides. It orders only 24 of 35 clear pairs of films rightly, and wrongly makes nitride faster than silica in dilute HF, and Ge slower than Si in H₂O₂."], "members": [{"member": "no further water molecules", "note": "Associative.", "ωB97M-V": 82.3, "PBE0-D3(BJ)": 79.2, "r²SCAN-D4": 71.3, "LC-ωPBE-D3(BJ)": 80.5, "CCSD(T)": 92.4, "ωB97M-V in C-PCM": 85.9}, {"member": "1 further water molecule", "note": "Associative. Its record lists a doubt.", "ωB97M-V": 50.6, "PBE0-D3(BJ)": 52.3, "r²SCAN-D4": 48.6, "LC-ωPBE-D3(BJ)": 56.0, "CCSD(T)": 56.3, "ωB97M-V in C-PCM": 64.5}, {"member": "2 further water molecules", "note": "Associative. Its record lists a doubt.", "ωB97M-V": 45.8, "PBE0-D3(BJ)": 41.8, "r²SCAN-D4": 41.5, "LC-ωPBE-D3(BJ)": 48.1, "CCSD(T)": 43.7, "ωB97M-V in C-PCM": 46.5}, {"member": "3 further water molecules", "note": "Associative.", "ωB97M-V": 45.7, "PBE0-D3(BJ)": 41.4, "r²SCAN-D4": 40.6, "LC-ωPBE-D3(BJ)": 47.4, "CCSD(T)": 47.2, "ωB97M-V in C-PCM": 54.7}, {"member": "4 further water molecules", "note": "Associative.", "ωB97M-V": 45.9, "PBE0-D3(BJ)": 40.8, "r²SCAN-D4": 41.3, "LC-ωPBE-D3(BJ)": 48.9, "CCSD(T)": 46.9, "ωB97M-V in C-PCM": 52.2}, {"member": "6 further water molecules", "note": "Associative.", "ωB97M-V": 38.4, "PBE0-D3(BJ)": 37.0, "r²SCAN-D4": 32.7, "LC-ωPBE-D3(BJ)": 41.6, "ωB97M-V in C-PCM": 48.9}], "agreement": {"margin": 4.0, "all methods": {"on_each_member's_sign": {"agree": 6, "disagree": 0}, "on_each_pair's_order": {"agree": 10, "disagree": 0, "too_close_to_tell": 5}}, "PBE0-D3(BJ) against ωB97M-V": {"on_each_member's_sign": {"agree": 6, "disagree": 0}, "on_each_pair's_order": {"agree": 11, "disagree": 0, "too_close_to_tell": 4}, "mean_difference": -2.7, "mean_absolute_difference_as_percent_of_the_mean_size": 6.3, "mean_absolute_difference_in_changes_between_members_as_percent_of_their_mean_size": 18.6}, "r²SCAN-D4 against ωB97M-V": {"on_each_member's_sign": {"agree": 6, "disagree": 0}, "on_each_pair's_order": {"agree": 12, "disagree": 0, "too_close_to_tell": 3}, "mean_difference": -5.45, "mean_absolute_difference_as_percent_of_the_mean_size": 10.6, "mean_absolute_difference_in_changes_between_members_as_percent_of_their_mean_size": 21.2}, "LC-ωPBE-D3(BJ) against ωB97M-V": {"on_each_member's_sign": {"agree": 6, "disagree": 0}, "on_each_pair's_order": {"agree": 12, "disagree": 0, "too_close_to_tell": 3}, "mean_difference": 2.3, "mean_absolute_difference_as_percent_of_the_mean_size": 5.6, "mean_absolute_difference_in_changes_between_members_as_percent_of_their_mean_size": 17.6}, "ωB97M-V in C-PCM against ωB97M-V": {"on_each_member's_sign": {"agree": 6, "disagree": 0}, "on_each_pair's_order": {"agree": 10, "disagree": 0, "too_close_to_tell": 5}, "mean_difference": 7.33, "mean_absolute_difference_as_percent_of_the_mean_size": 14.3, "mean_absolute_difference_in_changes_between_members_as_percent_of_their_mean_size": 38.2}, "CCSD(T) against ωB97M-V": {"on_each_member's_sign": {"agree": 5, "disagree": 0}, "on_each_pair's_order": {"agree": 7, "disagree": 0, "too_close_to_tell": 3}, "mean_difference": 3.24, "mean_absolute_difference_as_percent_of_the_mean_size": 7.5, "mean_absolute_difference_in_changes_between_members_as_percent_of_their_mean_size": 37.3}}}, {"quantity": "the path's highest free energy above the separate reactants at 25 °C, in kJ/mol", "methods_and_checks": ["Each cluster is a free molecule, whose name gives the bond that breaks after a dash, or as atoms 1 and 2 of its SMILES, and one step's rate isn't a film's etch rate. The functionals' values are def2-TZVPD single points by PySCF 2.15.1, in SMD water unless another continuum is named, on B3LYP-D4's structures, which a learned potential proposed, and with B3LYP-D4's vibrations. Any CCSD(T) is Psi4 1.11's DLPNO, with MP2's correction to the basis limit and ωB97M-V's solvation. The separate reactants are the cluster alone, and the etchant with its waters, each at 1 mol/L but for water, which is pure. Every method's barrier is along the path whose top is the lowest found by ωB97M-V, though it may start from a minimum beside that path, and every method's highest free energy is on that same path, which needn't be the lowest by the other methods. These calculations missed their check against measurements. ωB97M-V's barriers are 13 kJ/mol (17%) off on average for molecules in water, and order 49 of 53 clearly different pairs rightly, but its differences are about as far off as the measured ones are large. Against films' etch rates it's 27 kJ/mol (30%) off for Si, Ge and their compounds, and 44 (54%) too low for metals' oxides. It orders only 24 of 35 clear pairs of films rightly, and wrongly makes nitride faster than silica in dilute HF, and Ge slower than Si in H₂O₂."], "members": [{"member": "no further water molecules", "ωB97M-V": 82.3, "PBE0-D3(BJ)": 79.2, "r²SCAN-D4": 71.3, "LC-ωPBE-D3(BJ)": 80.5, "CCSD(T)": 92.4, "ωB97M-V in C-PCM": 85.9}, {"member": "1 further water molecule", "ωB97M-V": 46.5, "PBE0-D3(BJ)": 52.3, "r²SCAN-D4": 41.8, "LC-ωPBE-D3(BJ)": 50.8, "CCSD(T)": 56.3, "ωB97M-V in C-PCM": 64.5}, {"member": "2 further water molecules", "ωB97M-V": 29.8, "PBE0-D3(BJ)": 33.8, "r²SCAN-D4": 22.9, "LC-ωPBE-D3(BJ)": 34.6, "CCSD(T)": 40.8, "ωB97M-V in C-PCM": 38.5}, {"member": "3 further water molecules", "ωB97M-V": 33.0, "PBE0-D3(BJ)": 34.3, "r²SCAN-D4": 27.2, "LC-ωPBE-D3(BJ)": 34.9, "CCSD(T)": 41.8, "ωB97M-V in C-PCM": 37.8}, {"member": "4 further water molecules", "ωB97M-V": 29.2, "PBE0-D3(BJ)": 33.3, "r²SCAN-D4": 25.9, "LC-ωPBE-D3(BJ)": 34.1, "CCSD(T)": 36.9, "ωB97M-V in C-PCM": 38.1}, {"member": "6 further water molecules", "ωB97M-V": 36.3, "PBE0-D3(BJ)": 37.0, "r²SCAN-D4": 29.9, "LC-ωPBE-D3(BJ)": 38.9, "ωB97M-V in C-PCM": 48.9}], "agreement": {"margin": 4.0, "all methods": {"on_each_member's_sign": {"agree": 6, "disagree": 0}, "on_each_pair's_order": {"agree": 9, "disagree": 0, "too_close_to_tell": 6}}, "PBE0-D3(BJ) against ωB97M-V": {"on_each_member's_sign": {"agree": 6, "disagree": 0}, "on_each_pair's_order": {"agree": 9, "disagree": 0, "too_close_to_tell": 6}, "mean_difference": 2.13, "mean_absolute_difference_as_percent_of_the_mean_size": 7.4, "mean_absolute_difference_in_changes_between_members_as_percent_of_their_mean_size": 18.0}, "r²SCAN-D4 against ωB97M-V": {"on_each_member's_sign": {"agree": 6, "disagree": 0}, "on_each_pair's_order": {"agree": 10, "disagree": 0, "too_close_to_tell": 5}, "mean_difference": -6.35, "mean_absolute_difference_as_percent_of_the_mean_size": 14.8, "mean_absolute_difference_in_changes_between_members_as_percent_of_their_mean_size": 14.3}, "LC-ωPBE-D3(BJ) against ωB97M-V": {"on_each_member's_sign": {"agree": 6, "disagree": 0}, "on_each_pair's_order": {"agree": 11, "disagree": 0, "too_close_to_tell": 4}, "mean_difference": 2.78, "mean_absolute_difference_as_percent_of_the_mean_size": 7.9, "mean_absolute_difference_in_changes_between_members_as_percent_of_their_mean_size": 13.8}, "ωB97M-V in C-PCM against ωB97M-V": {"on_each_member's_sign": {"agree": 6, "disagree": 0}, "on_each_pair's_order": {"agree": 11, "disagree": 0, "too_close_to_tell": 4}, "mean_difference": 9.43, "mean_absolute_difference_as_percent_of_the_mean_size": 22.0, "mean_absolute_difference_in_changes_between_members_as_percent_of_their_mean_size": 30.0}, "CCSD(T) against ωB97M-V": {"on_each_member's_sign": {"agree": 5, "disagree": 0}, "on_each_pair's_order": {"agree": 7, "disagree": 0, "too_close_to_tell": 3}, "mean_difference": 9.48, "mean_absolute_difference_as_percent_of_the_mean_size": 21.5, "mean_absolute_difference_in_changes_between_members_as_percent_of_their_mean_size": 6.4}}}]}